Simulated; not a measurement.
{"material": "Pm-3m HoRh(110) on Amm2 BaTiO₃(010)", "family": "metals on semiconductors and insulators", "design": {"substrate": "BaTiO3 Amm2", "film": "HoRh", "fit": 1}, "method": "One abrupt interface between two stoichiometric slabs in vacuum, at 0 K, with the film strained to the substrate. Indices are on the axes of each space group's standard setting. Each crystal was relaxed beforehand in r²SCAN+rVV10 in VASP. The learned potential PET-MAD ranked its faces and endings, and with D3 chose the arrangement, and but for magnetic metals and some other magnets set the film's thinning and inner displacements and each slab's far face, which DFT holds as they are. r²SCAN+rVV10 in our DFT code (PAW, 480 eV, dipole correction) relaxed up to 6 Å on each side of the interface, and the same atoms of each slab alone, for up to three pairs of endings. The values are those of the pair with the highest work of separation less the cost of its two cuts, which is the potential's less what the bare slabs gain in DFT. Band edges are those of the unstrained bulk crystals in HSE06, plus any spin–orbit shift from r²SCAN in VASP, lined up by the atoms' potentials in each slab's middle, and followed to the interface along any field there.", "check_against_measurements": {"summary": "The barriers were compared with published measurements on 249 pairs, whatever face was measured and with a pair's two barriers related by its measured gap, and were 0.45 eV off for electrons and 0.53 for holes (root mean square), with the largest misses on wide gaps. Their differences between two substrates under one metal beat predicting none, though for electrons only narrowly without the gaps of over 5 eV, but those between two metals on one substrate didn't: they were 0.44 eV off against 0.38, though 70% of those measured at 0.2 eV or more had the right sign. The works were compared with those of 62 pairs, mostly from liquid drops on ceramics or glass and then raised by 28% (the median by which the solid metals' calculated surface energies exceed their liquids' measured surface tensions), and were 0.76 J/m² too high on average, most of all on nitrides, SiC and diamond, and their differences were worse than predicting none (1.04 against 0.54 J/m²). The dipole is unchecked. Where two metals' barriers were calculated to differ by 0.65 eV or more, the measured difference was typically a third of that, so a ranking of metals is the calculation's, and may not hold in real contacts. The 25 electron barriers that were calculated at 0.6 eV or less, with 1.5 eV or more for holes, were 0.5 eV too low on average. About a fifth of the library was added after this comparison: most of its magnets, ordered alloys and semimetals, every crystal of over 24 atoms, and those with Pr, Nd or a noble gas. Eleven electron barriers with those metals, seven of them Cr's, were then 0.77 eV off, or 0.43 without Cr on BN, which was 2.2 eV too low. Three more were stopped unfinished.", "properties": {"electron barrier": {"bar": "missed, with an error in a change of substrate of 0.63 eV, against a bar of 0.40 and 1.31 for predicting no change", "least_change_taken_as_resolved": "0.65 eV"}, "hole barrier": {"bar": "missed, with an error in a change of substrate of 0.80 eV, against a bar of 0.40 and 1.71 for predicting no change", "least_change_taken_as_resolved": "0.8 eV"}}, "failed": {"a barrier's change between two metals on one substrate": "an error of 0.44 eV, against a bar of 0.40 and 0.38 for predicting no change", "work of separation": "an error in a change of 1.04 J/m², against a bar of 0.45 and 0.54 for predicting no change"}}, "known_limit": "Against measurements of liquid metals on crystals with a gap, this method's works of separation did worse than predicting no change. They are those of ideal, clean faces, and can be many times the measured ones, above all on diamond, SiC and nitrides. Where our DFT code holds a lanthanide's 4f shell in the core, it uses pslibrary's PAW files with an added f projector. That projector was set by agreement with VASP, so a repeat in VASP isn't wholly independent.", "warnings": ["The 4f electrons of Ho are held in the core, as for a trivalent atom, by pslibrary's PAW files with an added f projector that was set by agreement with VASP.", "Nothing tests how far the two crystals would react in time, or whether this interface could be grown. Other faces, endings or oxygen contents can give very different values."], "caution": "Some of these results are doubtful; see the notes after them.", "substrate": {"formula": "BaTiO3", "space_group": "Amm2", "lattice_lengths_A": [3.972, 5.668, 5.683], "face": "(010)", "cells_in_the_ending": 1, "outer_planes_before_relaxing": "O, BaTiO at 1.4 Å, O₂ at 2.8 Å (the cut goes through a plane of O₂, and leaves it partly filled, with O)", "on_the_relaxed_bare_face": "each element's outermost atom lies at a depth of 0.0 Å for O, 1.1 Å for Ba and 1.2 Å for Ti", "hse06_gap_eV": 3.52, "r2scan_rvv10_gap_without_spin_orbit_coupling_eV": 2.44, "spin_orbit_coupling_included": true, "bare_ionisation_energy_eV": 6.99, "bare_electron_affinity_eV": 3.48}, "film": {"formula": "HoRh", "space_group": "Pm-3m", "lattice_lengths_A": [3.374, 3.374, 3.374], "face": "(110)", "cells_in_the_ending": 1, "outer_planes_before_relaxing": "HoRh, HoRh at 2.4 Å", "on_the_relaxed_bare_face": "each element's outermost atom lies at a depth of 0.0 Å for Ho and 0.3 Å for Rh", "note": "The lattice lengths are the unstrained crystal's, and the bare levels the strained film's.", "bare_work_function_eV": 3.77}, "fit": "3 cells of HoRh(110) on 2 of BaTiO₃(010), with [1-11] along [001], in 45.1 Å² and 100 atoms; the film is strained by −2.8% and −3.9% in the plane and +3.7% along its normal", "values": {"electron_barrier_eV": 0.09, "hole_barrier_eV": 3.42, "work_of_separation_J_per_m2": 1.88, "shortest_distance_across_A": 2.2, "interface_dipole_eV": 0.2}, "standard_errors": {"electron_barrier_eV": 0.2, "hole_barrier_eV": 0.2, "interface_dipole_eV": 0.2}, "definitions": {"electron_barrier_eV": "The substrate's conduction edge less the Fermi level.", "hole_barrier_eV": "The Fermi level less the substrate's valence edge.", "work_of_separation_J_per_m2": "The energy to part the interface into two relaxed slabs, with the film still strained.", "shortest_distance_across_A": "The shortest distance between an atom of the substrate and one of the film.", "interface_dipole_eV": "How far joining raises the film's levels against the substrate's, from where a common vacuum level puts them.", "standard_errors": "Rough allowances for tied endings, a field in a slab, charge in r²SCAN's bands or a semimetal's gap on the k-mesh. They aren't statistical, and leave out the method's own error."}, "search": ["the learned potential PET-MAD, with D3's dispersion, relaxed 32 placings, and has a work of separation of 1.86 J/m² for this one", "BaTiO₃ ends, before relaxing and in one cell of its face, in O, BaTiO at 1.4 Å, O₂ at 2.8 Å (the cut goes through a plane of O₂, and leaves it partly filled, with O)", "HoRh ends, before relaxing and in one cell of its face, in HoRh, HoRh at 2.4 Å", "the potential has no spin, and was given Y in place of Ho"], "other_endings": [], "bonding": "shortest distance across 2.20 Å (Ho–O, the film's atom first); contacts within 1.17 times their covalent radii and 0.7 Å of both atoms' shortest: Ho–O 11.1 per nm² at 2.20–2.36 Å, Rh–O 4.4 per nm² at 2.21–2.38 Å, Rh–Ba 2.2 per nm² at 3.35 Å", "structure": {"cell_A": [[0.0, 5.683, 0.0], [-7.943, 0.0, 0.0], [0.0, 0.0, 44.8]], "symbols": "O Ba Ti O O O Ba Ti O O O Ba Ti O O O Ba Ti O O O Ba Ti O O O Ba Ti O O O Ba Ti O O O Ba Ti O O O Ba Ti O O O Ba Ti O O O Ba Ti O O O Ba Ti O O O Ba Ti O O O Ba Ti O O Ho Rh Ho Rh Ho Rh Ho Rh Ho Rh Ho Rh Ho Rh Ho Rh Ho Rh Ho Rh Ho Rh Ho Rh Ho Rh Ho Rh Ho Rh", "substrate_atoms": 70, "positions_from_the_learned_potential_A": [[-1.99, 1.42, 6.73], [-3.97, 0.01, 7.79], [-1.98, 2.63, 7.97], [-3.98, 3.01, 7.88], [-1.99, 1.51, 9.39], [-1.99, 4.43, 9.27], [-3.97, 2.85, 10.77], [-1.98, 5.6, 10.72], [-3.97, 0.06, 10.72], [-1.99, 4.35, 12.13], [-1.99, 1.51, 12.18], [-3.97, 0.01, 13.57], [-1.99, 2.78, 13.57], [-3.97, 2.92, 13.57], [-1.99, 1.51, 14.97], [-1.99, 4.35, 15.01], [-3.97, 2.85, 16.41], [-1.99, 5.62, 16.41], [-3.97, 0.08, 16.41], [-1.99, 4.35, 17.8], [-1.99, 1.51, 17.85], [-3.97, 0.01, 19.24], [-1.99, 2.78, 19.24], [-3.97, 2.92, 19.24], [-1.98, 1.48, 20.69], [-1.98, 4.33, 20.76], [-3.96, 2.89, 22.05], [-2.0, 0.02, 22.05], [-3.97, 0.08, 22.12], [-2.02, 4.41, 23.64], [-2.0, 1.52, 23.55], [-3.97, 0.03, 24.9], [-1.92, 2.86, 24.83], [-3.97, 2.97, 25.07], [-2.01, 1.71, 26.38], [-5.96, 1.42, 6.73], [-7.94, 0.01, 7.79], [-5.95, 2.63, 7.97], [-0.0, 3.01, 7.88], [-5.96, 1.51, 9.39], [-5.96, 4.43, 9.27], [-7.94, 2.85, 10.77], [-5.95, 5.6, 10.72], [-0.0, 0.06, 10.72], [-5.96, 4.35, 12.13], [-5.96, 1.51, 12.18], [0.0, 0.01, 13.57], [-5.96, 2.78, 13.57], [0.0, 2.92, 13.57], [-5.96, 1.51, 14.97], [-5.96, 4.35, 15.01], [0.0, 2.85, 16.41], [-5.96, 5.62, 16.41], [0.0, 0.08, 16.41], [-5.96, 4.35, 17.8], [-5.96, 1.51, 17.85], [0.0, 0.01, 19.24], [-5.96, 2.78, 19.24], [0.0, 2.92, 19.24], [-5.96, 1.48, 20.7], [-5.96, 4.33, 20.74], [-0.01, 2.9, 22.02], [-5.96, 0.01, 22.03], [-7.94, 0.07, 22.15], [-5.92, 4.39, 23.6], [-5.94, 1.47, 23.6], [-0.01, 0.13, 24.85], [-5.98, 2.88, 24.77], [-0.0, 3.01, 24.82], [-6.06, 2.29, 26.57], [-1.46, 0.3, 38.07], [-1.47, 3.13, 37.76], [-0.14, 2.19, 35.47], [-2.79, 1.24, 35.56], [-1.46, 0.29, 32.98], [-1.46, 3.14, 32.98], [-0.14, 2.17, 30.54], [-2.77, 1.24, 30.48], [-1.54, 0.31, 28.07], [-1.41, 3.23, 28.13], [-4.11, 2.19, 38.07], [-4.11, 5.03, 37.76], [-2.79, 4.08, 35.47], [-5.43, 3.14, 35.56], [-4.11, 2.19, 32.98], [-4.11, 5.03, 32.98], [-2.83, 4.04, 30.47], [-5.46, 3.15, 30.47], [-4.0, 2.41, 27.4], [-4.19, 5.09, 28.2], [-6.76, 4.09, 38.07], [-6.76, 1.24, 37.76], [-5.43, 0.29, 35.47], [-0.14, 5.03, 35.56], [-6.76, 4.08, 32.98], [-6.76, 1.24, 32.98], [-5.41, 0.34, 30.47], [-0.14, 5.01, 30.46], [-6.77, 3.96, 28.0], [-6.8, 1.03, 28.2]], "relaxed_positions_A": [[-1.99, 1.42, 6.73], [-3.97, 0.01, 7.79], [-1.98, 2.63, 7.97], [-3.98, 3.01, 7.88], [-1.99, 1.51, 9.39], [-1.99, 4.43, 9.27], [-3.97, 2.85, 10.77], [-1.98, 5.6, 10.72], [-3.97, 0.06, 10.72], [-1.99, 4.35, 12.13], [-1.99, 1.51, 12.18], [-3.97, 0.01, 13.57], [-1.99, 2.78, 13.57], [-3.97, 2.92, 13.57], [-1.99, 1.51, 14.97], [-1.99, 4.35, 15.01], [-3.97, 2.85, 16.41], [-1.99, 5.62, 16.41], [-3.97, 0.08, 16.41], [-1.99, 4.35, 17.8], [-1.99, 1.51, 17.85], [-3.97, 0.01, 19.24], [-1.99, 2.78, 19.24], [-3.97, 2.92, 19.24], [-1.98, 1.46, 20.69], [-1.98, 4.31, 20.75], [-3.96, 2.88, 22.04], [-1.99, 0.01, 22.03], [-3.97, 0.07, 22.12], [-2.03, 4.38, 23.66], [-2.0, 1.51, 23.57], [-3.95, 0.0, 24.9], [-1.91, 2.84, 24.82], [-3.99, 2.92, 25.09], [-2.05, 1.76, 26.43], [-5.96, 1.42, 6.73], [-7.94, 0.01, 7.79], [-5.95, 2.63, 7.97], [-0.0, 3.01, 7.88], [-5.96, 1.51, 9.39], [-5.96, 4.43, 9.27], [-7.94, 2.85, 10.77], [-5.95, 5.6, 10.72], [-0.0, 0.06, 10.72], [-5.96, 4.35, 12.13], [-5.96, 1.51, 12.18], [0.0, 0.01, 13.57], [-5.96, 2.78, 13.57], [0.0, 2.92, 13.57], [-5.96, 1.51, 14.97], [-5.96, 4.35, 15.01], [0.0, 2.85, 16.41], [-5.96, 5.62, 16.41], [0.0, 0.08, 16.41], [-5.96, 4.35, 17.8], [-5.96, 1.51, 17.85], [0.0, 0.01, 19.24], [-5.96, 2.78, 19.24], [0.0, 2.92, 19.24], [-5.96, 1.47, 20.7], [-5.96, 4.32, 20.75], [-0.01, 2.89, 22.02], [-5.95, 0.01, 22.02], [-7.94, 0.07, 22.16], [-5.93, 4.38, 23.65], [-5.93, 1.47, 23.61], [-0.0, 0.1, 24.86], [-5.97, 2.87, 24.77], [-0.01, 2.97, 24.83], [-6.08, 2.34, 26.6], [-1.48, 0.32, 37.99], [-1.49, 3.15, 37.68], [-0.16, 2.21, 35.39], [-2.81, 1.26, 35.48], [-1.48, 0.31, 32.9], [-1.48, 3.16, 32.9], [-0.15, 2.19, 30.5], [-2.79, 1.26, 30.47], [-1.54, 0.38, 28.08], [-1.42, 3.3, 28.14], [-4.13, 2.21, 37.99], [-4.14, 5.05, 37.68], [-2.81, 4.1, 35.39], [-5.46, 3.16, 35.48], [-4.13, 2.21, 32.9], [-4.13, 5.05, 32.9], [-2.86, 4.05, 30.41], [-5.48, 3.16, 30.46], [-4.03, 2.41, 27.4], [-4.18, 5.11, 28.18], [-6.78, 4.11, 37.99], [-6.78, 1.26, 37.68], [-5.46, 0.31, 35.39], [-0.16, 5.05, 35.48], [-6.78, 4.1, 32.9], [-6.78, 1.26, 32.9], [-5.41, 0.36, 30.41], [-0.16, 5.03, 30.45], [-6.79, 3.95, 28.03], [-6.83, 1.01, 28.19]], "largest_force_eV_per_A": 0.019}, "notes_on_the_results": {"warnings": ["BaTiO₃'s bare levels, and so the dipole, are those of its partly filled plane, and may be far from a real surface's. So may the line-up, where the crystals hardly bond.", "The Fermi level has reached r²SCAN's own conduction band, whose carriers hold it back, so the barriers are less sure. The edges are read just behind the relaxed atoms."]}, "run_times": ["structure search with the learned potential PET-MAD and D3 (100 atoms): 172 s on 16 vCPUs (AMD EPYC).", "r²SCAN+rVV10 potentials and edges of a bulk crystal in our DFT code (5 atoms): 17 s on 16 vCPUs (Intel Xeon).", "HSE06 band edges of a bulk crystal in our DFT code (5 atoms): 19 s on 16 vCPUs (Intel Xeon).", "r²SCAN+rVV10 relaxation of a slab in our DFT code, 3 runs (30 to 100 atoms): 103 to 241 s each on 16 vCPUs (Intel Xeon).", "r²SCAN+rVV10 single point of a slab in our DFT code, 3 runs (30 to 100 atoms): 79 to 375 s each on 16 vCPUs (Intel Xeon)."]}